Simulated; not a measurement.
{"material": "P4₂/mnm CoF₂(100) on F-43m YPtSb(110)", "family": "junctions of semiconductors and insulators", "design": {"substrate": "YPtSb", "film": "CoF2", "fit": 1}, "method": "One abrupt interface between two stoichiometric slabs in vacuum, at 0 K, with the film strained to the substrate. Indices are on the axes of each space group's standard setting. Each crystal was relaxed beforehand in r²SCAN+rVV10 in VASP. The learned potential PET-MAD ranked its faces and endings, and with D3 chose the arrangement, and but for magnetic metals and some other magnets set the film's thinning and inner displacements and each slab's far face, which DFT holds as they are. r²SCAN+rVV10 in our DFT code (PAW, 480 eV, dipole correction) relaxed up to 6 Å on each side of the interface, and the same atoms of each slab alone, for up to three pairs of endings. The values are those of the pair with the highest work of separation less the cost of its two cuts, which is the potential's less what the bare slabs gain in DFT. Band edges are those of the unstrained bulk crystals in HSE06, plus any spin–orbit shift from r²SCAN in VASP, lined up by the atoms' potentials in each slab's middle, and followed to the interface along any field there.", "check_against_measurements": {"summary": "The valence offsets were compared with published measurements on 103 pairs, whatever face was measured, and the conduction offsets on 40, many of them derived from measured gaps. They were 0.91 and 0.93 eV off (root mean square). Half of the valence offsets were within 0.38 eV, but 19 missed by over 1 eV, and the worst by 3.9 eV. Sorted afterwards, those with a face that is said to be made neutral by a partly filled plane, or with a warning of a field, did no better than predicting no change, and those with a gap of over 6 eV were about 1.2 eV off. The work and the dipole are unchecked. About a fifth of the library was added after this comparison: most of its magnets, ordered alloys and semimetals, every crystal of over 24 atoms, and those with Pr, Nd or a noble gas.", "properties": {"valence offset": {"bar": "missed, with a mean error in a change of 0.92 eV, against a bar of 0.35 and 1.76 for predicting no change", "least_change_taken_as_resolved": "0.95 eV"}, "conduction offset": {"bar": "missed, with a mean error in a change of 0.70 eV, against a bar of 0.35 and 1.42 for predicting no change", "least_change_taken_as_resolved": "0.95 eV"}}}, "known_limit": "Our DFT code often warns that a k-mesh, which is shifted off Γ, lacks the crystal's symmetry. For 107 bulk crystals with that warning, the HSE06 gaps were within 0.1 eV of VASP's. Its effect on the slabs is untested.", "warnings": ["HSE06 can miss a magnet's gap by over 1 eV. It makes those of iron(III)'s and chromium(III)'s oxides too wide, and those of manganese(II)'s compounds too narrow.", "Nothing tests how far the two crystals would react in time, or whether this interface could be grown. Other faces, endings or oxygen contents can give very different values."], "caution": "Some of these results are doubtful; see the notes after them.", "substrate": {"formula": "YPtSb", "space_group": "F-43m", "lattice_lengths_A": [6.566, 6.566, 6.566], "face": "(110)", "cells_in_the_ending": 1, "outer_planes_before_relaxing": "YPtSb, YPtSb at 2.3 Å", "on_the_relaxed_bare_face": "each element's outermost atom lies at a depth of 0.0 Å for Sb, 0.1 Å for Y and 0.3 Å for Pt", "hse06_gap_eV": 0.64, "r2scan_rvv10_gap_without_spin_orbit_coupling_eV": 0.53, "spin_orbit_coupling_included": true, "bare_ionisation_energy_eV": 3.65, "bare_electron_affinity_eV": 3.01}, "film": {"formula": "CoF2", "space_group": "P4_2/mnm", "lattice_lengths_A": [4.632, 4.632, 3.179], "face": "(100)", "cells_in_the_ending": 1, "outer_planes_before_relaxing": "F, Co at 0.9 Å, F at 1.8 Å, F at 2.3 Å", "on_the_relaxed_bare_face": "each element's outermost atom lies at a depth of 0.0 Å for F and 0.9 Å for Co", "space_group_note": "The group is that without the spins. The cell was relaxed in a magnetic order of lower symmetry.", "note": "The lattice lengths are the unstrained crystal's, and the bare levels the strained film's.", "hse06_gap_eV": 4.97, "r2scan_rvv10_gap_without_spin_orbit_coupling_eV": 1.71, "spin_orbit_coupling_included": false, "bare_ionisation_energy_eV": 7.96, "bare_electron_affinity_eV": 2.99}, "fit": "2 cells of CoF₂(100) on 1 of YPtSb(110), with [010] along [1-10], in 30.5 Å² and 78 atoms; the film is strained by +3.3% and +0.2% in the plane and −2.5% along its normal", "values": {"valence_offset_eV": -3.27, "conduction_offset_eV": 1.06, "work_of_separation_J_per_m2": 1.75, "shortest_distance_across_A": 2.16, "interface_dipole_eV": 1.04, "alignment": "straddling (type I), with the lower conduction edge in YPtSb and the higher valence edge in YPtSb"}, "standard_errors": {}, "definitions": {"valence_offset_eV": "The film's valence edge less the substrate's.", "conduction_offset_eV": "The film's conduction edge less the substrate's.", "work_of_separation_J_per_m2": "The energy to part the interface into two relaxed slabs, with the film still strained.", "shortest_distance_across_A": "The shortest distance between an atom of the substrate and one of the film.", "interface_dipole_eV": "How far joining raises the film's levels against the substrate's, from where a common vacuum level puts them."}, "search": ["the learned potential PET-MAD, with D3's dispersion, relaxed 32 placings, and has a work of separation of 1.90 J/m² for this one", "YPtSb ends, before relaxing and in one cell of its face, in YPtSb, YPtSb at 2.3 Å", "CoF₂ ends, before relaxing and in one cell of its face, in F, Co at 0.9 Å, F at 1.8 Å, F at 2.3 Å", "the potential has no spin, and was given Zn in place of Co"], "other_endings": [], "bonding": "shortest distance across 2.16 Å (F–Y, the film's atom first); contacts within 1.17 times their covalent radii and 0.7 Å of both atoms' shortest: F–Y 6.6 per nm² at 2.16–2.23 Å, Co–Pt 3.3 per nm² at 2.57 Å, Co–Sb 3.3 per nm² at 2.83 Å", "magnetism": ["bulk CoF₂ is antiferromagnetic, with 2.7 µB on Co, which came lowest from 7 collinear starts in VASP's r²SCAN before it was relaxed; longer and non-collinear orders weren't tried, and the real crystal's may differ", "in our DFT code's spheres, which differ from VASP's, its magnetic atoms nearest the interface have 2.4 to 2.5 µB on Co, against 2.6 µB on Co at the bare face; inside the slab they have 2.6 µB on Co", "CoF₂'s cells are counted as magnetic ones, and its slab's moments needn't cancel", "with spins started as in the bulk, the joined cell has −0.1 µB, and its parts 0.0"], "moments_of_the_structures_atoms_bohr_magnetons": [-0.0, -0.0, -0.0, 0.0, -0.0, 0.0, -0.0, 0.0, -0.0, -0.0, -0.0, 0.0, -0.0, 0.0, -0.0, -0.0, 0.0, 0.0, 0.0, 0.0, 0.0, 0.0, 0.0, 0.01, 0.0, 0.01, 0.0, 0.01, 0.09, 0.07, -0.09, -2.54, -0.0, 0.01, 2.57, 0.02, -0.02, -2.58, -0.02, 0.02, 2.58, 0.02, -0.02, -2.58, -0.02, 0.02, 2.57, 0.02, -0.02, -2.58, -0.04, 0.03, 2.37, 0.05, -0.09, -2.54, -0.0, 0.01, 2.57, 0.02, -0.02, -2.58, -0.02, 0.02, 2.58, 0.02, -0.02, -2.58, -0.02, 0.02, 2.58, 0.02, -0.01, -2.58, -0.01, 0.02, 2.51, 0.05], "structure": {"cell_A": [[4.643, 0.0, 0.0], [0.0, 6.566, 0.0], [0.0, 0.0, 53.76]], "symbols": "Y Pt Sb Y Pt Sb Y Pt Sb Y Pt Sb Y Pt Sb Y Pt Sb Y Pt Sb Y Pt Sb Y Pt Sb Y Pt Sb F Co F F Co F F Co F F Co F F Co F F Co F F Co F F Co F F Co F F Co F F Co F F Co F F Co F F Co F F Co F F Co F", "substrate_atoms": 30, "positions_from_the_learned_potential_A": [[2.32, 3.27, 6.77], [0.0, 4.96, 6.97], [2.32, 6.56, 6.67], [0.0, 0.02, 9.1], [2.32, 1.68, 9.08], [4.64, 3.27, 9.1], [2.32, 3.28, 11.41], [0.0, 4.92, 11.41], [2.32, 0.0, 11.41], [0.0, 6.57, 13.73], [2.32, 1.64, 13.73], [0.0, 3.28, 13.73], [2.32, 3.28, 16.06], [0.0, 4.92, 16.06], [2.32, 0.0, 16.06], [0.0, 0.0, 18.38], [2.32, 1.64, 18.38], [0.0, 3.28, 18.38], [2.32, 3.28, 20.7], [0.0, 4.92, 20.7], [2.32, 6.57, 20.7], [0.0, 0.0, 23.02], [2.32, 1.64, 23.02], [0.0, 3.28, 23.02], [2.33, 3.34, 25.3], [0.01, 4.96, 25.37], [2.31, 0.03, 25.35], [4.54, 6.43, 27.82], [2.33, 1.79, 27.48], [0.01, 3.16, 27.69], [3.63, 2.2, 47.09], [4.18, 3.85, 46.16], [0.59, 2.24, 45.27], [2.85, 3.88, 44.7], [1.92, 2.24, 43.82], [1.01, 3.88, 42.92], [3.33, 2.23, 42.44], [4.24, 3.88, 41.54], [0.49, 2.24, 40.64], [2.81, 3.88, 40.18], [1.92, 2.24, 39.28], [1.02, 3.87, 38.38], [3.34, 2.23, 37.92], [4.24, 3.88, 37.02], [0.49, 2.24, 36.12], [2.81, 3.88, 35.66], [1.92, 2.24, 34.76], [1.0, 3.85, 33.87], [3.32, 2.23, 33.33], [4.19, 3.83, 32.54], [0.55, 2.34, 31.46], [2.84, 3.86, 30.95], [1.87, 2.32, 29.95], [2.66, 5.64, 28.7], [3.63, 5.48, 47.09], [4.18, 0.57, 46.16], [0.59, 5.53, 45.27], [2.85, 0.59, 44.7], [1.92, 5.52, 43.82], [1.01, 0.6, 42.92], [3.33, 5.52, 42.44], [4.24, 0.59, 41.54], [0.49, 5.52, 40.64], [2.81, 0.6, 40.18], [1.92, 5.52, 39.28], [1.02, 0.59, 38.38], [3.34, 5.51, 37.92], [4.24, 0.59, 37.02], [0.49, 5.52, 36.12], [2.81, 0.6, 35.66], [1.92, 5.52, 34.76], [1.02, 0.61, 33.8], [3.18, 5.54, 33.2], [4.29, 0.65, 32.44], [0.52, 5.41, 31.74], [2.88, 0.78, 31.03], [2.07, 5.62, 30.59], [0.61, 0.28, 29.78]], "relaxed_positions_A": [[2.32, 3.27, 6.77], [0.0, 4.96, 6.97], [2.32, 6.56, 6.67], [0.0, 0.02, 9.1], [2.32, 1.68, 9.08], [4.64, 3.27, 9.1], [2.32, 3.28, 11.41], [0.0, 4.92, 11.41], [2.32, 0.0, 11.41], [0.0, 6.57, 13.73], [2.32, 1.64, 13.73], [0.0, 3.28, 13.73], [2.32, 3.28, 16.06], [0.0, 4.92, 16.06], [2.32, 0.0, 16.06], [0.0, 0.0, 18.38], [2.32, 1.64, 18.38], [0.0, 3.28, 18.38], [2.32, 3.28, 20.7], [0.0, 4.92, 20.7], [2.32, 6.57, 20.7], [0.0, 0.0, 23.02], [2.32, 1.64, 23.02], [0.0, 3.28, 23.02], [2.35, 3.32, 25.35], [0.04, 4.97, 25.32], [2.33, 0.02, 25.35], [4.59, 6.46, 27.77], [2.38, 1.77, 27.5], [0.07, 3.2, 27.87], [3.59, 2.19, 47.03], [4.14, 3.84, 46.1], [0.54, 2.23, 45.21], [2.81, 3.87, 44.64], [1.87, 2.23, 43.76], [0.96, 3.87, 42.87], [3.29, 2.23, 42.38], [4.19, 3.87, 41.48], [0.45, 2.23, 40.58], [2.77, 3.87, 40.12], [1.87, 2.23, 39.22], [0.98, 3.87, 38.32], [3.3, 2.22, 37.86], [4.19, 3.87, 36.96], [0.45, 2.23, 36.06], [2.77, 3.87, 35.6], [1.87, 2.23, 34.7], [0.96, 3.86, 33.86], [3.3, 2.22, 33.33], [4.17, 3.84, 32.47], [0.52, 2.3, 31.56], [2.82, 3.84, 30.95], [1.78, 2.3, 29.93], [2.71, 5.67, 28.66], [3.59, 5.47, 47.03], [4.14, 0.56, 46.1], [0.54, 5.52, 45.21], [2.81, 0.58, 44.64], [1.87, 5.51, 43.76], [0.96, 0.59, 42.87], [3.29, 5.51, 42.38], [4.19, 0.59, 41.48], [0.45, 5.51, 40.58], [2.77, 0.59, 40.12], [1.87, 5.51, 39.22], [0.98, 0.58, 38.32], [3.3, 5.51, 37.86], [4.19, 0.59, 36.96], [0.45, 5.51, 36.06], [2.77, 0.59, 35.6], [1.87, 5.51, 34.7], [0.97, 0.59, 33.82], [3.2, 5.54, 33.22], [4.24, 0.64, 32.39], [0.51, 5.43, 31.71], [2.83, 0.76, 30.99], [1.99, 5.56, 30.47], [0.66, 0.39, 29.75]], "largest_force_eV_per_A": 0.069}, "notes_on_the_results": {"warnings": ["CoF₂'s d shells can be filled in several ways of nearly equal energy, and no lower one was sought, in the bulk or in a slab. Its gap and the work are less sure for that.", "The joined cell has rearranged, moving an atom of F in CoF₂ by 2.6 Å, and another search could end elsewhere.", "The crystals have begun to react or mix, and the values include that. These atoms have lost at least half of their shortest bonds to their own crystal, and are bonded to the other: 1 F of CoF₂ (from Co to Y)."]}, "run_times": ["structure search with the learned potential PET-MAD and D3 (78 atoms): 312 s on 16 vCPUs (AMD EPYC).", "r²SCAN+rVV10 potentials and edges of a bulk crystal in our DFT code, 2 runs (3 to 6 atoms): 6 s each on 16 vCPUs (AMD EPYC).", "HSE06 band edges of a bulk crystal in our DFT code, 2 runs (3 to 6 atoms): 8 to 9 s each on 16 vCPUs (AMD EPYC).", "r²SCAN+rVV10 relaxation of a slab in our DFT code, 3 runs (30 to 78 atoms): 151 to 1,131 s each on 16 vCPUs (Intel Xeon).", "r²SCAN+rVV10 single point of a slab in our DFT code, 3 runs (30 to 78 atoms): 49 to 561 s each on 16 vCPUs (Intel Xeon)."]}